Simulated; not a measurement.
{"material": "Al3Ir", "structure_type": "space group P6_3/mmc", "space_group": "P6_3/mmc (194)", "method": "Plane-wave PAW DFT, on a perfect, fully ordered crystal. r²SCAN, PBEsol and RPBE each relaxed it at 0 K within its space group, and searched its primitive cell for a lower electronic or magnetic state. Each keeps its own lattice. The main method is r²SCAN, whose lattice and moments any further method takes, with no such search. Spin–orbit coupling is left out unless it's named. The values are thermal means at 295 K over the interpolated bands' Fermi surface, of both spins. ρλ is the resistivity times the mean free path if every state has the same path, and at equal specularity and reflection a lower one usually means that walls and grain boundaries cost less. Its mean is that of the mean conductivity. The ballistic conductance is per area of the named plane. Sheets are counted in the double-zone scheme where the space group sticks bands together. These values have no lab check of their own.", "conventional_cell_by_method": {"r²SCAN": {"a_A": 4.2718, "c_A": 7.7455}, "PBEsol": {"a_A": 4.2681, "c_A": 7.7338}, "RPBE": {"a_A": 4.3211, "c_A": 7.8356}}, "primitive_cell_in_r²SCAN": {"vectors_A": [[4.2718, 0.0, 0.0], [-2.1359, 3.6995, 0.0], [0.0, 0.0, 7.7455]], "fractional_sites": [["Al", 0.0, 0.0, 0.25], ["Al", 0.0, 0.0, 0.75], ["Al", 0.3333, 0.6667, 0.5798], ["Al", 0.6667, 0.3333, 0.0798], ["Al", 0.6667, 0.3333, 0.4202], ["Al", 0.3333, 0.6667, 0.9202], ["Ir", 0.3333, 0.6667, 0.25], ["Ir", 0.6667, 0.3333, 0.75]]}, "doubts": ["Some of these results are doubtful; see the notes after them."], "by_method": {"r²SCAN": {"rho_lambda_1e-16_ohm_m2": {"along a": 34.6, "along c": 19.7, "mean": 27.6}, "ballistic_conductance_1e15_S_m2": {"(0001)": 0.338, "(10-10)": 0.235, "(11-20)": 0.237, "(10-11)": 0.257, "mean over all planes": 0.271}, "area_of_both_spins_per_A2": 11.1, "mean_speed_1e5_m_s": 6.62, "states_per_eV_and_atom": 0.226}, "PBEsol": {"rho_lambda_1e-16_ohm_m2": {"along a": 30.2, "along c": 16.5, "mean": 23.7}, "ballistic_conductance_1e15_S_m2": {"(0001)": 0.4, "(10-10)": 0.266, "(11-20)": 0.272, "(10-11)": 0.302, "mean over all planes": 0.317}, "area_of_both_spins_per_A2": 12.9, "mean_speed_1e5_m_s": 6.48, "states_per_eV_and_atom": 0.25}, "RPBE": {"rho_lambda_1e-16_ohm_m2": {"along a": 31.3, "along c": 17.2, "mean": 24.6}, "ballistic_conductance_1e15_S_m2": {"(0001)": 0.385, "(10-10)": 0.257, "(11-20)": 0.262, "(10-11)": 0.291, "mean over all planes": 0.305}, "area_of_both_spins_per_A2": 12.4, "mean_speed_1e5_m_s": 6.42, "states_per_eV_and_atom": 0.253}, "r²SCAN with spin–orbit coupling": {"rho_lambda_1e-16_ohm_m2": {"along a": 35.6, "along c": 19.9, "mean": 28.2}, "ballistic_conductance_1e15_S_m2": {"(0001)": 0.335, "(10-10)": 0.229, "(11-20)": 0.233, "(10-11)": 0.252, "mean over all planes": 0.266}, "area_of_both_spins_per_A2": 10.9, "mean_speed_1e5_m_s": 6.16, "states_per_eV_and_atom": 0.233}, "LAK": {"rho_lambda_1e-16_ohm_m2": {"along a": 34.6, "along c": 19.7, "mean": 27.7}, "ballistic_conductance_1e15_S_m2": {"(0001)": 0.338, "(10-10)": 0.235, "(11-20)": 0.237, "(10-11)": 0.257, "mean over all planes": 0.271}, "area_of_both_spins_per_A2": 11.1, "mean_speed_1e5_m_s": 6.66, "states_per_eV_and_atom": 0.225}, "TASK": {"rho_lambda_1e-16_ohm_m2": {"along a": 38.9, "along c": 26.9, "mean": 33.9}, "ballistic_conductance_1e15_S_m2": {"(0001)": 0.259, "(10-10)": 0.202, "(11-20)": 0.205, "(10-11)": 0.213, "mean over all planes": 0.221}, "area_of_both_spins_per_A2": 9.03, "mean_speed_1e5_m_s": 7.08, "states_per_eV_and_atom": 0.151}, "HSE06": {"rho_lambda_1e-16_ohm_m2": {"along a": 35.5, "along c": 20.9, "mean": 28.8}, "ballistic_conductance_1e15_S_m2": {"(0001)": 0.322, "(10-10)": 0.229, "(11-20)": 0.23, "(10-11)": 0.248, "mean over all planes": 0.261}, "area_of_both_spins_per_A2": 10.6, "mean_speed_1e5_m_s": 7.15, "states_per_eV_and_atom": 0.201}}, "mean_rho_lambda": {"range_across_methods_as_percent_of_their_mean": 37.0, "over_copper's_in_the_same_functional": {"r²SCAN": 4.2, "PBEsol": 3.63, "RPBE": 3.55, "r²SCAN with spin–orbit coupling": 4.28, "LAK": 4.2, "TASK": 5.15, "HSE06": 4.37}}, "sheets_in_r²SCAN_at_0_K_with_at_least_1_percent_of_the_area": [{"copies": 1, "form": "open", "percent_of_the_area": 53.0, "mean_speed_1e5_m_s": 3.31}, {"copies": 1, "form": "closed, around holes", "percent_of_the_area": 32.0, "mean_speed_1e5_m_s": 9.14}, {"copies": 1, "form": "closed, around holes", "percent_of_the_area": 15.0, "mean_speed_1e5_m_s": 12.2}], "percent_of_the_projected_states_within_0.1_eV_of_the_Fermi_level_in_r²SCAN": {"Al s": 18, "Al p": 53, "Al d": 3, "Ir p": 4, "Ir d": 22}, "notes_on_the_results": {"doubts": ["Its lattice has imaginary harmonic phonons at 295 K in PBEsol and RPBE, of up to 3.6i meV. Whether the real crystal keeps this structure wasn't calculated."]}, "run_times": ["r²SCAN relaxation of the crystal, with a search for lower electronic states, in the DFT code (8 atoms): 66 s on 16 vCPUs (AMD EPYC).", "PBEsol relaxation of the crystal, with a search for lower electronic states, in the DFT code (8 atoms): 32 s on 32 vCPUs (AMD EPYC).", "RPBE relaxation of the crystal, with a search for lower electronic states, in the DFT code (8 atoms): 36 s on 32 vCPUs (AMD EPYC).", "r²SCAN Fermi surface, in the DFT code (8 atoms): 22 s on 16 vCPUs (AMD EPYC).", "PBEsol Fermi surface, in the DFT code (8 atoms): 14 s on 16 vCPUs (AMD EPYC).", "RPBE Fermi surface, in the DFT code (8 atoms): 11 s on 16 vCPUs (AMD EPYC).", "r²SCAN with spin–orbit coupling Fermi surface, in the DFT code (8 atoms): 33 s on 16 vCPUs (AMD EPYC).", "LAK Fermi surface, in the DFT code (8 atoms): 19 s on 16 vCPUs (AMD EPYC).", "TASK Fermi surface, in the DFT code (8 atoms): 13 s on 16 vCPUs (AMD EPYC).", "HSE06 Fermi surface, in the DFT code (8 atoms): 25 s on 16 vCPUs (AMD EPYC)."]}